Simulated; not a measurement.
{"property": "local vibrational modes of a defect", "host": "β-Si₃N₄", "formula": "Si3N4", "defect": "Mg on a site of Si paired with Si on a site of N", "symbol": "Mg_Si–Si_N", "charge": "-1", "space_group_of_the_host": "P6_3/m", "series": ["Local modes of Mg on a site of Si paired with another defect, in β-Si₃N₄", "Local modes of Mg_Si–Si_N in β-Si₃N₄, by charge", "Local modes of Mg_Si–Si_N(-1) across hosts"], "method": "Every value is calculated by DFT, and not measured, in the plane-wave PAW program VASP 6.6.1, and is in the meta-GGA r²SCAN unless it's under another method's name. The cell has 84 sites, on the lattice of r²SCAN in our DFT code, with one mean-value k-point, a cutoff of 500 eV and the PAW files Mg, N_GW_new and Si. Its charge has a uniform background, and its forces no correction for that. Each run began with a rough one in PBEsol, from neutral atoms, whose mismatch in charge can set off a BRMIX warning there. The form and spin that it starts from were the lowest at this charge in HSE06, in a search of many sites, shapes and spins in our DFT code, on an earlier build, in which this charge is stable for some Fermi levels. That leaves out states whose carrier spreads into the host's bands. Such a search misses a lower form in about 4% of cases. r²SCAN relaxed that start, and moved the light atom (Mg#1) by ±0.02 Å along three axes. The other force constants began as the perfect supercell's in r²SCAN, with guessed springs for new bonds. Those that a local mode needs were then calculated, by further moves along it, until at least 95% of it lay along calculated moves. That analysis is by our own code. To compare methods, the screened hybrid HSE06 and the GGAs PBEsol and RPBE were each set to relax the defect in that cell, and to move it there along the highest of those modes, up to three (only the highest of a degenerate set), allowing for a small change in their shape. All keep that one lattice. Each method's own would change its values. There is no dispersion term, spin–orbit coupling, temperature or zero-point expansion of the lattice.", "lab_check": "For modes of heavier atoms, r²SCAN passed a check against 45 measured lines in semiconductors, with none in an oxide. It found no mode for one. Its harmonic values of the rest were 2.0% off on average and 9% at worst, and its changes between defects in one host were 8% off, with the right sign in 269 of the 270 that were over 3%. HSE06 was about 2% off, and PBEsol and RPBE 3 to 4% too low. Over both H and heavier atoms, 45 isotope shifts were 4.6% off. Most of the measured lines were read in abstracts, reviews and tables, and no mode in a gap of the host's bands was among them.", "known_error": "In 95 defects in oxides, nitrides and other crystals with wide gaps, a cell of about twice this size changed local modes by 0.5% on average and 2.6% at most, but for one that relaxed otherwise. A 2×2×2 k-mesh changed those of about 120 defects by 0.2% on average and 3% at most. Harder PAW files at 950 eV changed 115 defects' modes by 0.5% on average and 7% at most. Moving every atom changed three defects' by at most 0.2%. A mode near a band's edge can count as local in one cell and not in another, and one can be missed if it's weakly localised, above all in a gap, or if it lies mostly on a displaced neighbour. Under 1,000 cm⁻¹ HSE06's values, which come from its forces, are now and then rough. ", "definitions": "A local mode here lies outside the perfect crystal's phonon bands (over 1% above their top, or in a gap and 2.5% clear of them), and has at least 30% of its kinetic energy on the light atoms and their neighbours. The defect's other atoms may have modes of their own, which are given apart, and only where they were calculated and lie over 2% above the bands. The point group is that of the atoms within about 3 Å of the defect, to 0.05 Å. Modes that it makes degenerate are given as one, at their mean, since the cell's shape and its k-points can split them, and can lower the point group too. Wavenumbers are harmonic unless they're called anharmonic, and are for each element's commonest isotope. Whether a mode shows in infrared absorption or Raman scattering isn't calculated. A light atom's force constants and own wavenumbers are with every other atom held, along its three principal axes, and aren't lines of a spectrum. Its quartiles are those of the wavenumbers among which its kinetic energy along that axis is shared once all atoms move. Inside the host's bands these are rough, since they rest mostly on the perfect crystal's force constants, and are no sharp lines. A small v is a vacancy.", "notes": ["In the search r²SCAN preferred a somewhat different structure, so in r²SCAN this one may be metastable.", "PBEsol has no values, as by our test it relaxed to another structure, or put the unpaired electrons elsewhere.", "RPBE has no values, as by our test it relaxed to another structure, or put the unpaired electrons elsewhere."], "structure_in_r²SCAN": {"shape": "One Mg lies between the sites, with 4 N at 1.92 to 2.50 Å. One Si lies 0.55 Å from a 3-fold site of N, with 2 N at 2.10 to 2.71 Å, 2 Si at 2.18 to 2.20 Å and 1 Mg at 2.51 Å. A 4-fold site of Si is empty, 1.07 Å from the Mg and 1.47 Å from the Si. Those two atoms are 2.51 Å apart.", "point_group": "C1", "atoms_Å": {"Mg#1": "0.000 0.000 0.000", "N#2": "-1.034 1.616 -0.040", "N#3": "0.030 -0.950 -1.673", "N#4": "0.112 -0.959 1.681", "N#5": "2.243 -1.102 -0.023", "Si#6": "-2.281 -0.955 0.411", "Si#7": "1.563 -1.690 1.509", "Si#8": "1.506 -1.667 -1.546", "Si#9": "-0.935 -0.423 -2.890", "Si#10": "-0.906 -0.408 2.830", "N#11": "-2.563 -1.098 2.489"}, "largest_force_left_eV/Å": 0.009}, "electrons_in_r²SCAN": {"net_spin_μB": 0, "least_gap_within_one_spin_at_the_k_point_eV": 2.31, "energies_of_other_net_spins_above_it_unrelaxed_eV": {"2 μB": 1.83}}, "top_of_the_host's_phonon_bands_in_r²SCAN": "1121 cm⁻¹, from the force constants of a perfect cell of 168 sites. Those lack the long-range field of the longest longitudinal optical waves, which may lie higher, or in a gap. Without that field a gap among the optical bands can also close, and a mode in it then isn't listed.", "local_modes": [{"r²SCAN_wavenumber_cm⁻¹": 1265, "degeneracy": 1, "lies": "13% above the host's phonon bands", "motion": "It's mostly a motion of other atoms, with under a tenth of its kinetic energy on Mg#1.", "shares_of_its_kinetic_energy": {"N#4": 0.73, "Si#10": 0.09, "Si#7": 0.07, "N#3": 0.05}, "moves_for_a_longest_of_1": {"N#3": "-0.20 0.09 -0.12", "N#4": "-0.80 0.40 0.45", "N#5": "0.07 0.02 -0.04", "Si#7": "0.19 -0.10 -0.04", "Si#8": "0.05 -0.01 0.03", "Si#9": "0.04 -0.03 0.04", "Si#10": "0.15 -0.09 -0.18"}, "changes_of_bonds_with_those_moves": {"Mg#1–N#4": 0.15}, "isotopes_in_r²SCAN": [{"change": "¹⁵N in place of ¹⁴N at N#4", "wavenumber_cm⁻¹": 1238, "shift_cm⁻¹": -27.5}], "by_method_cm⁻¹": {"r²SCAN": 1265, "HSE06": 1269}, "methods'_range_as_%_of_their_mean": 0.3}, {"r²SCAN_wavenumber_cm⁻¹": 1224, "degeneracy": 1, "lies": "9% above the host's phonon bands", "motion": "It's mostly a motion of other atoms, with under a tenth of its kinetic energy on Mg#1.", "shares_of_its_kinetic_energy": {"N#3": 0.62, "Si#9": 0.09, "N#2": 0.08, "Si#8": 0.06, "N#4": 0.04}, "moves_for_a_longest_of_1": {"N#2": "-0.01 0.00 -0.37", "N#3": "-0.79 0.39 -0.48", "N#4": "0.20 -0.10 -0.11", "N#5": "0.05 0.03 0.08", "Si#7": "-0.05 0.03 -0.02", "Si#8": "0.19 -0.10 0.02", "Si#9": "0.16 -0.10 0.18", "Si#10": "-0.04 0.04 0.05"}, "changes_of_bonds_with_those_moves": {"Mg#1–N#3": 0.24}, "isotopes_in_r²SCAN": [{"change": "¹⁵N in place of ¹⁴N at N#3", "wavenumber_cm⁻¹": 1202, "shift_cm⁻¹": -21.9}], "by_method_cm⁻¹": {"r²SCAN": 1224, "HSE06": 1228}, "methods'_range_as_%_of_their_mean": 0.3}, {"r²SCAN_wavenumber_cm⁻¹": 1182, "degeneracy": 1, "lies": "5% above the host's phonon bands, but so near them that the longest longitudinal optical waves, which the cell lacks, may reach it", "motion": "It's mostly a motion of other atoms, with under a tenth of its kinetic energy on Mg#1.", "shares_of_its_kinetic_energy": {"N#2": 0.64, "N#3": 0.1}, "moves_for_a_longest_of_1": {"N#2": "0.02 -0.04 1.00", "N#3": "-0.31 0.13 -0.20", "N#4": "0.11 -0.05 -0.06", "Si#8": "0.07 -0.02 0.01", "Si#9": "0.06 0.00 0.08"}, "changes_of_bonds_with_those_moves": {"Mg#1–N#3": 0.11}, "isotopes_in_r²SCAN": [{"change": "¹⁵N in place of ¹⁴N at N#2", "wavenumber_cm⁻¹": 1156, "shift_cm⁻¹": -26.1}], "by_method_cm⁻¹": {"r²SCAN": 1182, "HSE06": 1187}, "methods'_range_as_%_of_their_mean": 0.4}, {"r²SCAN_wavenumber_cm⁻¹": 828, "degeneracy": 1, "lies": "in the gap between the host's phonon bands, from 735 to 854 cm⁻¹", "motion": "It's mostly a motion of other atoms, with under a tenth of its kinetic energy on Mg#1.", "shares_of_its_kinetic_energy": {"N#3": 0.42, "Si#8": 0.16, "Si#9": 0.11, "N#5": 0.06, "Mg#1": 0.04}, "moves_for_a_longest_of_1": {"Mg#1": "0.00 0.09 0.22", "N#3": "0.37 -0.38 -0.85", "N#4": "-0.06 0.07 -0.12", "N#5": "-0.06 -0.15 0.34", "Si#7": "0.08 0.03 -0.06", "Si#8": "-0.38 0.19 -0.08", "Si#9": "0.17 -0.09 0.31", "N#11": "-0.10 -0.02 0.03"}, "changes_of_bonds_with_those_moves": {"Mg#1–N#3": 1.17, "Mg#1–N#4": -0.29}, "isotopes_in_r²SCAN": [{"change": "²⁶Mg in place of ²⁴Mg at Mg#1", "wavenumber_cm⁻¹": 827, "shift_cm⁻¹": -1.2}, {"change": "¹⁵N in place of ¹⁴N at N#3", "wavenumber_cm⁻¹": 816, "shift_cm⁻¹": -12.0}]}, {"r²SCAN_wavenumber_cm⁻¹": 822, "degeneracy": 1, "lies": "in the gap between the host's phonon bands, from 735 to 854 cm⁻¹", "motion": "It's mostly a motion of other atoms, with under a tenth of its kinetic energy on Mg#1.", "shares_of_its_kinetic_energy": {"N#5": 0.23, "N#11": 0.2, "N#4": 0.11, "Si#7": 0.1, "Si#10": 0.07, "Si#8": 0.03}, "moves_for_a_longest_of_1": {"Mg#1": "-0.02 0.11 -0.06", "N#2": "0.02 -0.07 -0.01", "N#3": "0.09 -0.05 -0.22", "N#4": "0.26 -0.22 0.59", "N#5": "-0.13 -0.21 -0.97", "Si#7": "-0.33 0.14 0.29", "Si#8": "-0.07 0.08 0.25", "Si#9": "0.06 -0.03 0.12", "Si#10": "0.29 -0.15 -0.23", "N#11": "-0.61 0.71 0.03"}, "changes_of_bonds_with_those_moves": {"Mg#1–N#2": -0.18, "Mg#1–N#3": 0.23, "Mg#1–N#4": 0.74}}, {"r²SCAN_wavenumber_cm⁻¹": 808, "degeneracy": 1, "lies": "in the gap between the host's phonon bands, from 735 to 854 cm⁻¹", "motion": "It's mostly a motion of other atoms, with under a tenth of its kinetic energy on Mg#1.", "shares_of_its_kinetic_energy": {"N#5": 0.36, "N#11": 0.17, "Si#7": 0.08, "N#4": 0.07, "Si#10": 0.06, "Si#8": 0.05}, "moves_for_a_longest_of_1": {"Mg#1": "-0.01 0.03 -0.14", "N#3": "-0.06 0.06 0.19", "N#4": "0.17 -0.10 0.40", "N#5": "0.00 -0.05 1.00", "Si#7": "-0.14 0.15 -0.25", "Si#8": "0.02 -0.10 -0.25", "Si#9": "-0.08 0.00 -0.06", "Si#10": "0.17 -0.15 -0.17", "N#11": "-0.34 0.58 0.01"}, "changes_of_bonds_with_those_moves": {"Mg#1–N#3": -0.3, "Mg#1–N#4": 0.55}, "isotopes_in_r²SCAN": [{"change": "¹⁵N in place of ¹⁴N at N#5", "no_value": "It then mixes with other modes, or no longer counts as local."}]}], "light_atoms_in_r²SCAN": [{"atom": "Mg#1", "neighbours_Å": {"N#2": 1.919, "N#3": 1.924, "N#4": 1.939, "N#5": 2.499}, "principal_axes": [{"axis": "-0.38 0.76 0.53", "force_constant_eV/Å²": 22.2, "own_wavenumber_cm⁻¹": 501, "quartiles_cm⁻¹": [280, 450, 630]}, {"axis": "-0.22 0.48 -0.85", "force_constant_eV/Å²": 21.8, "own_wavenumber_cm⁻¹": 498, "quartiles_cm⁻¹": [230, 430, 660]}, {"axis": "0.90 0.44 0.01", "force_constant_eV/Å²": 5.42, "own_wavenumber_cm⁻¹": 248, "quartiles_cm⁻¹": [80, 160, 280]}]}], "bonds_by_method_Å": {"mean from Mg#1 to N#2, N#3 and N#4": {"r²SCAN": 1.927, "HSE06": 1.929}}, "host_crystal": {"primitive_cell_Å": ["0.0000 0.0000 -2.9061", "3.8027 -6.5865 0.0000", "-7.6055 0.0000 0.0000"], "supercell_matrices": {"84 sites": [[2, 1, 0], [2, -1, -1], [-2, 0, -1]]}}, "run_times": ["r²SCAN relaxation, force constants and local modes, in VASP, in the small cell (84 atoms): 3,448 s on 16 vCPUs (AMD EPYC).", "HSE06 relaxation and displacements, in VASP, in the small cell (84 atoms): 1,631 s on 16 vCPUs (AMD EPYC).", "PBEsol relaxation and displacements, in VASP, in the small cell (84 atoms): 387 s on 16 vCPUs (AMD EPYC).", "RPBE relaxation and displacements, in VASP, in the small cell (84 atoms): 371 s on 16 vCPUs (AMD EPYC).", "r²SCAN single point at another spin, in VASP, in the small cell (84 atoms): 124 s on 16 vCPUs (AMD EPYC)."]}